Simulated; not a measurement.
{"material": "Pnma Sb₂S₃(100) on R-3c LaAlO₃(10-14)", "family": "junctions of semiconductors and insulators", "design": {"substrate": "LaAlO3", "film": "Sb2S3", "fit": 1}, "method": "One abrupt interface between two stoichiometric slabs in vacuum, at 0 K, with the film strained to the substrate. Indices are on the axes of each space group's standard setting. Each crystal was relaxed beforehand in r²SCAN+rVV10 in VASP. The learned potential PET-MAD ranked its faces and endings, and with D3 chose the arrangement, and but for magnetic metals and some other magnets set the film's thinning and inner displacements and each slab's far face, which DFT holds as they are. r²SCAN+rVV10 in our DFT code (PAW, 480 eV, dipole correction) relaxed up to 6 Å on each side of the interface, and the same atoms of each slab alone, for up to three pairs of endings. The values are those of the pair with the highest work of separation less the cost of its two cuts, which is the potential's less what the bare slabs gain in DFT. Band edges are those of the unstrained bulk crystals in HSE06, plus any spin–orbit shift from r²SCAN in VASP, lined up by the atoms' potentials in each slab's middle, and followed to the interface along any field there.", "check_against_measurements": {"summary": "The valence offsets were compared with published measurements on 103 pairs, whatever face was measured, and the conduction offsets on 40, many of them derived from measured gaps. They were 0.91 and 0.93 eV off (root mean square). Half of the valence offsets were within 0.38 eV, but 19 missed by over 1 eV, and the worst by 3.9 eV. Sorted afterwards, those with a face that is said to be made neutral by a partly filled plane, or with a warning of a field, did no better than predicting no change, and those with a gap of over 6 eV were about 1.2 eV off. The work and the dipole are unchecked. About a fifth of the library was added after this comparison: most of its magnets, ordered alloys and semimetals, every crystal of over 24 atoms, and those with Pr, Nd or a noble gas.", "properties": {"valence offset": {"bar": "missed, with a mean error in a change of 0.92 eV, against a bar of 0.35 and 1.76 for predicting no change", "least_change_taken_as_resolved": "0.95 eV"}, "conduction offset": {"bar": "missed, with a mean error in a change of 0.70 eV, against a bar of 0.35 and 1.42 for predicting no change", "least_change_taken_as_resolved": "0.95 eV"}}}, "warnings": ["Nothing tests how far the two crystals would react in time, or whether this interface could be grown. Other faces, endings or oxygen contents can give very different values."], "caution": "Some of these results are doubtful; see the notes after them.", "substrate": {"formula": "LaAlO3", "space_group": "R-3c", "lattice_lengths_A": [5.35, 5.35, 13.066], "face": "(10-14)", "cells_in_the_ending": 1, "outer_planes_before_relaxing": "O₂, La₂Al₂O₂ at 1.4 Å, O₄ at 2.7 Å (the cut goes through a plane of O₄, and leaves it partly filled, with O₂)", "on_the_relaxed_bare_face": "each element's outermost atom lies at a depth of 0.0 Å for O, 0.9 Å for La and 1.1 Å for Al", "hse06_gap_eV": 5.24, "r2scan_rvv10_gap_without_spin_orbit_coupling_eV": 4.34, "spin_orbit_coupling_included": true, "bare_ionisation_energy_eV": 7.46, "bare_electron_affinity_eV": 2.21}, "film": {"formula": "Sb2S3", "space_group": "Pnma", "lattice_lengths_A": [11.443, 3.839, 11.22], "face": "(100)", "cells_in_the_ending": 1, "outer_planes_before_relaxing": "S, SbS at 0.8 Å, SbS at 1.9 Å, SbS at 2.8 Å", "on_the_relaxed_bare_face": "each element's outermost atom lies at a depth of 0.0 Å for S and 0.8 Å for Sb", "note": "The lattice lengths are the unstrained crystal's, and the bare levels the strained film's.", "hse06_gap_eV": 1.78, "r2scan_rvv10_gap_without_spin_orbit_coupling_eV": 1.47, "spin_orbit_coupling_included": true, "bare_ionisation_energy_eV": 5.76, "bare_electron_affinity_eV": 3.98}, "fit": "2 cells of Sb₂S₃(100) on 2 of LaAlO₃(10-14), with [010] along [20-2-1], in 80.9 Å² and 220 atoms; the film is strained by −1.6% and −4.6% in the plane and +2.9% along its normal", "values": {"valence_offset_eV": 1.85, "conduction_offset_eV": -1.61, "work_of_separation_J_per_m2": 0.67, "shortest_distance_across_A": 2.29, "interface_dipole_eV": 0.16, "alignment": "straddling (type I), with the lower conduction edge in Sb₂S₃ and the higher valence edge in Sb₂S₃"}, "standard_errors": {}, "definitions": {"valence_offset_eV": "The film's valence edge less the substrate's.", "conduction_offset_eV": "The film's conduction edge less the substrate's.", "work_of_separation_J_per_m2": "The energy to part the interface into two relaxed slabs, with the film still strained.", "shortest_distance_across_A": "The shortest distance between an atom of the substrate and one of the film.", "interface_dipole_eV": "How far joining raises the film's levels against the substrate's, from where a common vacuum level puts them."}, "search": ["the learned potential PET-MAD, with D3's dispersion, relaxed 64 placings of 3 pairs of endings, and has a work of separation of 0.78 J/m² for this one", "LaAlO₃ ends, before relaxing and in one cell of its face, in O₂, La₂Al₂O₂ at 1.4 Å, O₄ at 2.7 Å (the cut goes through a plane of O₄, and leaves it partly filled, with O₂)", "Sb₂S₃ ends, before relaxing and in one cell of its face, in S, SbS at 0.8 Å, SbS at 1.9 Å, SbS at 2.8 Å"], "other_endings": ["in the same DFT with LaAlO₃ ending in O₂, La₂Al₂O₂ at 1.3 Å, O₄ at 2.6 Å (the cut goes through a plane of O₄, and leaves it partly filled, with O₂), which ranks 0.15 J/m² behind: valence offset +1.40 eV, conduction offset −2.06 eV, dipole −0.38 eV and work of separation 0.36 J/m², with a bare ionisation energy of 7.54 eV for LaAlO₃ and S–O nearest across (its joined cell's furthest atom, of O, moved 0.48 Å)", "in the same DFT with LaAlO₃ ending in another arrangement of the same planes, which ranks 0.22 J/m² behind: valence offset +1.86 eV, conduction offset −1.60 eV, dipole −0.03 eV and work of separation 0.39 J/m², with a bare ionisation energy of 7.66 eV for LaAlO₃ and Sb–O nearest across (its joined cell's furthest atom, of S, moved 1.23 Å; less sure, for a rearranged joined cell)"], "bonding": "shortest distance across 2.29 Å (Sb–O, the film's atom first); contacts within 1.17 times their covalent radii and 0.7 Å of both atoms' shortest: Sb–O 2.5 per nm² at 2.29–2.30 Å, S–La 7.4 per nm² at 3.12–3.27 Å", "structure": {"cell_A": [[0.0, 7.558, 0.0], [-10.699, 0.0, 0.0], [0.0, 0.0, 56.0]], "symbols": "O O La La Al Al O O O O O O La La Al Al O O O O O O La La Al Al O O O O O O La La Al Al O O O O O O La La Al Al O O O O O O La La Al Al O O O O O O La La Al Al O O O O O O La La Al Al O O O O O O La La Al Al O O O O O O La La Al Al O O O O O O La La Al Al O O O O O O La La Al Al O O O O O O La La Al Al O O O O O O La La Al Al O O O O S Sb S S Sb Sb S S Sb S S Sb S S Sb Sb S S Sb S S Sb S S Sb Sb S S Sb S S Sb S S Sb Sb S S Sb S S Sb S S Sb Sb S S Sb S S Sb S S Sb Sb S S Sb S S Sb S S Sb Sb S S Sb S S Sb S S Sb Sb S S Sb S", "substrate_atoms": 140, "positions_from_the_learned_potential_A": [[-1.02, 3.74, 6.96], [-1.03, 7.54, 7.0], [-0.08, 5.64, 7.92], [-0.06, 1.87, 7.96], [-2.51, 3.74, 8.05], [-2.53, 7.55, 8.07], [-2.75, 5.64, 7.93], [-2.87, 1.87, 7.87], [-4.1, 7.49, 9.15], [-1.42, 3.67, 9.48], [-4.04, 3.79, 9.23], [-1.48, 0.05, 9.54], [-2.7, 1.88, 10.71], [-2.7, 5.63, 10.66], [-10.69, 7.54, 10.66], [-0.01, 3.75, 10.67], [-5.22, 1.86, 10.69], [-0.09, 5.65, 10.65], [-1.34, 3.67, 12.02], [-3.92, 7.44, 11.91], [-1.23, 0.06, 12.13], [-4.02, 3.85, 12.01], [-0.0, 5.65, 13.34], [-0.0, 1.87, 13.34], [-2.67, 3.76, 13.34], [-2.67, 7.54, 13.34], [-2.52, 5.65, 13.34], [-2.83, 1.87, 13.34], [-4.09, 7.43, 14.6], [-1.26, 3.65, 14.6], [-3.94, 3.87, 14.75], [-1.41, 0.09, 14.75], [-2.67, 1.88, 16.01], [-2.67, 5.65, 16.01], [-0.0, 7.54, 16.01], [-0.0, 3.76, 16.01], [-5.2, 1.88, 16.01], [-0.15, 5.65, 16.01], [-1.41, 3.66, 17.27], [-3.94, 7.44, 17.27], [-1.26, 0.1, 17.42], [-4.09, 3.87, 17.42], [-0.0, 5.66, 18.68], [-0.0, 1.88, 18.68], [-2.67, 3.77, 18.68], [-2.67, 7.55, 18.68], [-2.52, 5.66, 18.68], [-2.83, 1.88, 18.68], [-4.01, 7.47, 20.03], [-1.23, 3.68, 19.9], [-3.91, 3.86, 20.13], [-1.35, 0.08, 20.01], [-2.74, 1.88, 21.34], [-2.75, 5.69, 21.38], [-5.36, 7.56, 21.39], [-5.35, 3.78, 21.4], [-5.23, 1.89, 21.34], [-0.09, 5.66, 21.35], [-1.44, 3.72, 22.53], [-4.08, 7.49, 22.84], [-1.39, 0.06, 22.59], [-4.14, 3.84, 22.9], [-5.41, 5.71, 24.41], [-5.39, 1.92, 24.32], [-2.59, 3.78, 23.97], [-2.57, 0.01, 23.99], [-2.6, 5.67, 24.0], [-2.73, 1.89, 24.01], [-1.04, 3.69, 25.13], [-1.02, 7.52, 25.16], [-6.37, 3.74, 6.96], [-6.38, 7.54, 7.0], [-5.43, 5.64, 7.92], [-5.41, 1.87, 7.96], [-7.86, 3.74, 8.05], [-7.88, 7.55, 8.07], [-8.1, 5.64, 7.93], [-8.22, 1.87, 7.87], [-9.45, 7.49, 9.15], [-6.76, 3.67, 9.48], [-9.39, 3.79, 9.23], [-6.83, 0.05, 9.54], [-8.05, 1.88, 10.71], [-8.05, 5.63, 10.66], [-5.34, 7.54, 10.66], [-5.36, 3.75, 10.67], [-10.57, 1.86, 10.69], [-5.44, 5.65, 10.65], [-6.69, 3.67, 12.02], [-9.26, 7.44, 11.91], [-6.58, 0.06, 12.13], [-9.37, 3.85, 12.01], [-5.35, 5.65, 13.34], [-5.35, 1.87, 13.34], [-8.02, 3.76, 13.34], [-8.02, 7.54, 13.34], [-7.87, 5.65, 13.34], [-8.17, 1.87, 13.34], [-9.44, 7.43, 14.6], [-6.61, 3.65, 14.6], [-9.29, 3.87, 14.75], [-6.76, 0.09, 14.75], [-8.02, 1.88, 16.01], [-8.02, 5.65, 16.01], [-5.35, 7.54, 16.01], [-5.35, 3.76, 16.01], [-10.55, 1.88, 16.01], [-5.5, 5.65, 16.01], [-6.76, 3.66, 17.27], [-9.29, 7.44, 17.27], [-6.61, 0.1, 17.42], [-9.44, 3.87, 17.42], [-5.35, 5.66, 18.68], [-5.35, 1.88, 18.68], [-8.02, 3.77, 18.68], [-8.02, 7.55, 18.68], [-7.87, 5.66, 18.68], [-8.17, 1.88, 18.68], [-9.37, 7.46, 20.0], [-6.58, 3.69, 19.89], [-9.27, 3.86, 20.1], [-6.68, 0.08, 19.99], [-8.0, 1.88, 21.28], [-7.98, 5.69, 21.32], [-0.02, 7.55, 21.32], [-0.01, 3.77, 21.32], [-10.58, 1.88, 21.34], [-5.43, 5.67, 21.32], [-6.88, 3.71, 22.43], [-9.45, 7.5, 22.79], [-6.81, 0.06, 22.5], [-9.5, 3.81, 22.86], [-0.04, 5.64, 23.92], [-0.03, 1.86, 23.9], [-7.92, 3.77, 23.88], [-7.91, 0.01, 23.9], [-8.17, 5.67, 24.04], [-8.28, 1.89, 24.07], [-6.53, 3.78, 25.0], [-6.54, 0.05, 25.05], [-8.94, 5.83, 49.04], [-7.32, 0.17, 48.27], [-1.11, 0.17, 48.23], [-5.53, 5.83, 47.0], [-10.64, 5.84, 47.04], [-3.47, 0.17, 46.17], [-8.3, 0.16, 46.01], [-2.11, 5.83, 45.09], [-6.63, 5.84, 44.78], [-4.87, 0.17, 44.07], [-10.22, 5.85, 43.04], [-1.24, 0.19, 42.38], [-7.52, 0.17, 42.1], [-2.96, 5.85, 41.15], [-8.77, 5.84, 40.93], [-5.11, 0.18, 40.31], [-0.23, 0.17, 40.1], [-6.36, 5.85, 39.15], [-1.95, 5.83, 38.87], [-3.66, 0.18, 38.2], [-9.01, 5.85, 37.16], [-7.3, 0.16, 36.5], [-1.0, 0.2, 36.22], [-5.57, 5.84, 35.26], [-10.46, 5.86, 35.05], [-3.43, 0.18, 34.44], [-8.3, 0.18, 34.22], [-2.17, 5.84, 33.27], [-6.59, 5.86, 32.99], [-4.87, 0.18, 32.33], [-10.31, 5.84, 31.26], [-1.44, 0.18, 30.52], [-7.5, 0.14, 30.29], [-2.93, 5.86, 29.29], [-8.92, 5.87, 29.23], [-5.38, 0.09, 28.57], [-0.23, 0.19, 28.29], [-6.48, 5.75, 27.35], [-1.81, 6.26, 26.91], [-3.76, 0.09, 26.33], [-8.94, 2.05, 49.04], [-7.32, 3.95, 48.27], [-1.11, 3.95, 48.23], [-5.53, 2.05, 47.0], [-10.64, 2.06, 47.04], [-3.47, 3.95, 46.17], [-8.3, 3.94, 46.01], [-2.11, 2.05, 45.09], [-6.63, 2.06, 44.78], [-4.87, 3.95, 44.07], [-10.22, 2.07, 43.04], [-1.24, 3.97, 42.38], [-7.52, 3.95, 42.1], [-2.96, 2.07, 41.15], [-8.77, 2.06, 40.93], [-5.11, 3.96, 40.31], [-0.23, 3.95, 40.1], [-6.36, 2.07, 39.15], [-1.95, 2.05, 38.87], [-3.66, 3.96, 38.2], [-9.01, 2.07, 37.16], [-7.3, 3.94, 36.5], [-1.0, 3.98, 36.22], [-5.57, 2.06, 35.26], [-10.46, 2.08, 35.05], [-3.43, 3.95, 34.44], [-8.3, 3.96, 34.22], [-2.17, 2.06, 33.27], [-6.59, 2.08, 32.99], [-4.87, 3.96, 32.33], [-10.3, 2.06, 31.25], [-1.45, 3.96, 30.51], [-7.51, 3.92, 30.3], [-2.94, 2.07, 29.3], [-8.91, 2.1, 29.23], [-5.36, 3.87, 28.58], [-0.22, 3.96, 28.28], [-6.46, 1.98, 27.34], [-1.82, 2.48, 26.9], [-3.76, 3.91, 26.36]], "relaxed_positions_A": [[-1.02, 3.74, 6.96], [-1.03, 7.54, 7.0], [-0.08, 5.64, 7.92], [-0.06, 1.87, 7.96], [-2.51, 3.74, 8.05], [-2.53, 7.55, 8.07], [-2.75, 5.64, 7.93], [-2.87, 1.87, 7.87], [-4.1, 7.49, 9.15], [-1.42, 3.67, 9.48], [-4.04, 3.79, 9.23], [-1.48, 0.05, 9.54], [-2.7, 1.88, 10.71], [-2.7, 5.63, 10.66], [-10.69, 7.54, 10.66], [-0.01, 3.75, 10.67], [-5.22, 1.86, 10.69], [-0.09, 5.65, 10.65], [-1.34, 3.67, 12.02], [-3.92, 7.44, 11.91], [-1.23, 0.06, 12.13], [-4.02, 3.85, 12.01], [0.0, 5.65, 13.34], [0.0, 1.87, 13.34], [-2.67, 3.76, 13.34], [-2.67, 7.54, 13.34], [-2.52, 5.65, 13.34], [-2.83, 1.87, 13.34], [-4.09, 7.43, 14.6], [-1.26, 3.65, 14.6], [-3.94, 3.87, 14.75], [-1.41, 0.09, 14.75], [-2.67, 1.88, 16.01], [-2.67, 5.65, 16.01], [0.0, 7.54, 16.01], [0.0, 3.76, 16.01], [-5.2, 1.88, 16.01], [-0.15, 5.65, 16.01], [-1.41, 3.66, 17.27], [-3.94, 7.44, 17.27], [-1.26, 0.1, 17.42], [-4.09, 3.87, 17.42], [0.0, 5.66, 18.68], [0.0, 1.88, 18.68], [-2.67, 3.77, 18.68], [-2.67, 7.55, 18.68], [-2.52, 5.66, 18.68], [-2.83, 1.88, 18.68], [-4.01, 7.47, 20.04], [-1.23, 3.68, 19.91], [-3.9, 3.86, 20.15], [-1.35, 0.09, 20.02], [-2.74, 1.88, 21.35], [-2.75, 5.68, 21.4], [-5.35, 7.56, 21.41], [-5.34, 3.78, 21.41], [-5.22, 1.89, 21.36], [-0.09, 5.66, 21.37], [-1.43, 3.72, 22.55], [-4.07, 7.49, 22.85], [-1.37, 0.06, 22.62], [-4.13, 3.85, 22.92], [-5.4, 5.71, 24.44], [-5.37, 1.92, 24.36], [-2.57, 3.78, 23.98], [-2.56, 0.01, 24.0], [-2.59, 5.67, 24.03], [-2.73, 1.89, 24.04], [-1.04, 3.68, 25.16], [-1.03, 7.51, 25.2], [-6.37, 3.74, 6.96], [-6.38, 7.54, 7.0], [-5.43, 5.64, 7.92], [-5.41, 1.87, 7.96], [-7.86, 3.74, 8.05], [-7.88, 7.55, 8.07], [-8.1, 5.64, 7.93], [-8.22, 1.87, 7.87], [-9.45, 7.49, 9.15], [-6.76, 3.67, 9.48], [-9.39, 3.79, 9.23], [-6.83, 0.05, 9.54], [-8.05, 1.88, 10.71], [-8.05, 5.63, 10.66], [-5.34, 7.54, 10.66], [-5.36, 3.75, 10.67], [-10.57, 1.86, 10.69], [-5.44, 5.65, 10.65], [-6.69, 3.67, 12.02], [-9.26, 7.44, 11.91], [-6.58, 0.06, 12.13], [-9.37, 3.85, 12.01], [-5.35, 5.65, 13.34], [-5.35, 1.87, 13.34], [-8.02, 3.76, 13.34], [-8.02, 7.54, 13.34], [-7.87, 5.65, 13.34], [-8.17, 1.87, 13.34], [-9.44, 7.43, 14.6], [-6.61, 3.65, 14.6], [-9.29, 3.87, 14.75], [-6.76, 0.09, 14.75], [-8.02, 1.88, 16.01], [-8.02, 5.65, 16.01], [-5.35, 7.54, 16.01], [-5.35, 3.76, 16.01], [-10.55, 1.88, 16.01], [-5.5, 5.65, 16.01], [-6.76, 3.66, 17.27], [-9.29, 7.44, 17.27], [-6.61, 0.1, 17.42], [-9.44, 3.87, 17.42], [-5.35, 5.66, 18.68], [-5.35, 1.88, 18.68], [-8.02, 3.77, 18.68], [-8.02, 7.55, 18.68], [-7.87, 5.66, 18.68], [-8.17, 1.88, 18.68], [-9.37, 7.46, 20.01], [-6.57, 3.68, 19.89], [-9.27, 3.87, 20.12], [-6.68, 0.09, 20.0], [-7.99, 1.88, 21.29], [-7.98, 5.68, 21.33], [-0.02, 7.55, 21.33], [-0.0, 3.77, 21.33], [-10.57, 1.89, 21.36], [-5.43, 5.66, 21.33], [-6.87, 3.72, 22.44], [-9.44, 7.5, 22.81], [-6.81, 0.06, 22.52], [-9.49, 3.81, 22.87], [-0.03, 5.64, 23.93], [-0.02, 1.86, 23.91], [-7.91, 3.78, 23.9], [-7.9, 0.01, 23.92], [-8.16, 5.67, 24.06], [-8.26, 1.89, 24.07], [-6.52, 3.78, 25.01], [-6.53, 0.05, 25.06], [-8.94, 5.85, 49.13], [-7.33, 0.18, 48.36], [-1.11, 0.18, 48.32], [-5.54, 5.85, 47.08], [-10.65, 5.85, 47.13], [-3.48, 0.18, 46.25], [-8.3, 0.18, 46.1], [-2.11, 5.85, 45.18], [-6.63, 5.86, 44.87], [-4.87, 0.18, 44.15], [-10.23, 5.87, 43.13], [-1.24, 0.21, 42.47], [-7.52, 0.18, 42.19], [-2.97, 5.86, 41.24], [-8.77, 5.86, 41.02], [-5.11, 0.2, 40.4], [-0.23, 0.19, 40.19], [-6.37, 5.87, 39.24], [-1.96, 5.85, 38.96], [-3.67, 0.2, 38.29], [-9.02, 5.86, 37.24], [-7.3, 0.18, 36.59], [-1.01, 0.21, 36.31], [-5.57, 5.86, 35.35], [-10.47, 5.88, 35.13], [-3.43, 0.19, 34.53], [-8.3, 0.2, 34.31], [-2.18, 5.86, 33.36], [-6.59, 5.88, 33.08], [-4.87, 0.19, 32.42], [-10.36, 5.83, 31.38], [-1.5, 0.16, 30.6], [-7.5, 0.15, 30.41], [-2.97, 5.85, 29.36], [-8.93, 5.87, 29.39], [-5.4, 0.08, 28.58], [-0.26, 0.19, 28.4], [-6.54, 5.74, 27.39], [-1.81, 6.27, 26.96], [-3.77, 0.1, 26.38], [-8.94, 2.07, 49.13], [-7.33, 3.96, 48.36], [-1.11, 3.96, 48.32], [-5.54, 2.07, 47.08], [-10.65, 2.08, 47.13], [-3.48, 3.96, 46.25], [-8.3, 3.96, 46.1], [-2.11, 2.07, 45.18], [-6.63, 2.08, 44.87], [-4.87, 3.96, 44.15], [-10.23, 2.09, 43.13], [-1.24, 3.99, 42.47], [-7.52, 3.96, 42.19], [-2.97, 2.08, 41.24], [-8.77, 2.08, 41.02], [-5.11, 3.98, 40.4], [-0.23, 3.97, 40.19], [-6.37, 2.09, 39.24], [-1.96, 2.07, 38.96], [-3.67, 3.98, 38.29], [-9.02, 2.09, 37.24], [-7.3, 3.96, 36.59], [-1.01, 3.99, 36.31], [-5.57, 2.08, 35.35], [-10.47, 2.1, 35.13], [-3.43, 3.97, 34.53], [-8.3, 3.98, 34.31], [-2.18, 2.08, 33.36], [-6.59, 2.1, 33.08], [-4.87, 3.97, 32.42], [-10.35, 2.05, 31.37], [-1.51, 3.94, 30.59], [-7.51, 3.93, 30.42], [-2.99, 2.07, 29.36], [-8.93, 2.1, 29.38], [-5.38, 3.86, 28.59], [-0.25, 3.96, 28.39], [-6.52, 1.98, 27.38], [-1.83, 2.49, 26.95], [-3.77, 3.91, 26.4]], "largest_force_eV_per_A": 0.059}, "notes_on_the_results": {"warnings": ["LaAlO₃'s bare levels, and so the dipole, are those of its partly filled plane, and may be far from a real surface's. So may the line-up, where the crystals hardly bond."]}, "run_times": ["structure search with the learned potential PET-MAD and D3 (220 atoms): 623 s on 16 vCPUs (Intel Xeon).", "r²SCAN+rVV10 potentials and edges of a bulk crystal in our DFT code, 2 runs (10 to 20 atoms): 6 to 9 s each on 16 vCPUs (AMD EPYC, Intel Xeon).", "HSE06 band edges of a bulk crystal in our DFT code, 2 runs (10 to 20 atoms): 6 to 18 s each on 16 vCPUs (AMD EPYC).", "r²SCAN+rVV10 relaxation of a slab in our DFT code, 7 runs (80 to 220 atoms): 49 to 801 s each on 16 vCPUs (AMD EPYC).", "r²SCAN+rVV10 single point of a slab in our DFT code, 7 runs (80 to 220 atoms): 39 to 427 s each on 16 vCPUs (AMD EPYC, Intel Xeon)."]}